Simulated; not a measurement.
{"formula": "FrPbSb", "space_group": "C2/m", "property": "Bader charges", "method": {"name": "r²SCAN+rVV10, with Bader's analysis of the density", "program": "our DFT code", "known_error": "In our tests on over 100 crystals, our DFT code's and VASP's mean charges of an element differed by 0.01 e in the median, and by about 0.3 e at most, in perchlorates, where our DFT code's match a calculation with all the electrons."}, "notes": ["A Bader charge is not an oxidation state: in a salt it's usually smaller, and in an alloy it also counts how the atoms share the space.", "Our own script averages the atoms' charges, and gives any maximum of the density on a bond between two like atoms of a non-metal or metalloid to those atoms.", "Electrons between the atoms, as in an electride, count as an atom's unless the density has a maximum there.", "The values leave out spin–orbit coupling.", "The remaining notes are on the crystal's structure and ground state.", "Nearly all the compounds of Fr from which the hull is built are copies of like elements' compounds, so a missing competing phase is likelier than usual."], "values": {"mean_charges_e": {"Fr": 0.71, "Pb": 0.11, "Sb": -0.82}, "mean_basin_volumes_Å3": {"Fr": 44.8, "Pb": 37.9, "Sb": 46.0}}, "structure": {"cell": {"a": 14.419, "b": 4.591, "c": 9.062, "beta": 120.89}, "sites": [["Fr", "4i", 0.0575, 0, 0.3256], ["Pb", "4i", 0.3343, 0, 0.9385], ["Sb", "4i", 0.3133, 0, 0.2606]], "relaxed_in": "r²SCAN+rVV10", "starting_structure": "a guess, made by putting other elements into another crystal's structure, with its cell estimated from like compounds, by learned potentials and a fit to DFT's volumes"}, "ground_state": {"method": "r²SCAN+rVV10", "program": "our DFT code", "energy_above_hull_meV_per_atom": 0, "magnetic_order": "none"}, "run_times": {"this_property": ["Our DFT code, r²SCAN+rVV10 single point with Bader charges (6 atoms, 384 k-points): 24 s on 16 vCPUs (Intel Xeon)."]}}